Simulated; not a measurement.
{"material": "R-3m Ba₃V₂O₈(0001) on Pnma LaYO₃(110)", "family": "junctions of semiconductors and insulators", "design": {"substrate": "LaYO3", "film": "Ba3V2O8", "fit": 1}, "method": "One abrupt interface between two stoichiometric slabs in vacuum, at 0 K, with the film strained to the substrate. Indices are on the axes of each space group's standard setting. Each crystal was relaxed beforehand in r²SCAN+rVV10 in VASP. The learned potential PET-MAD ranked its faces and endings, and with D3 chose the arrangement, and but for magnetic metals and some other magnets set the film's thinning and inner displacements and each slab's far face, which DFT holds as they are. r²SCAN+rVV10 in our DFT code (PAW, 480 eV, dipole correction) relaxed up to 6 Å on each side of the interface, and the same atoms of each slab alone, for up to three pairs of endings. The values are those of the pair with the highest work of separation less the cost of its two cuts, which is the potential's less what the bare slabs gain in DFT. Band edges are those of the unstrained bulk crystals in HSE06, plus any spin–orbit shift from r²SCAN in VASP, lined up by the atoms' potentials in each slab's middle, and followed to the interface along any field there.", "check_against_measurements": {"summary": "The valence offsets were compared with published measurements on 103 pairs, whatever face was measured, and the conduction offsets on 40, many of them derived from measured gaps. They were 0.91 and 0.93 eV off (root mean square). Half of the valence offsets were within 0.38 eV, but 19 missed by over 1 eV, and the worst by 3.9 eV. Sorted afterwards, those with a face that is said to be made neutral by a partly filled plane, or with a warning of a field, did no better than predicting no change, and those with a gap of over 6 eV were about 1.2 eV off. The work and the dipole are unchecked. About a fifth of the library was added after this comparison: most of its magnets, ordered alloys and semimetals, every crystal of over 24 atoms, and those with Pr, Nd or a noble gas.", "properties": {"valence offset": {"bar": "missed, with a mean error in a change of 0.92 eV, against a bar of 0.35 and 1.76 for predicting no change", "least_change_taken_as_resolved": "0.95 eV"}, "conduction offset": {"bar": "missed, with a mean error in a change of 0.70 eV, against a bar of 0.35 and 1.42 for predicting no change", "least_change_taken_as_resolved": "0.95 eV"}}}, "known_limit": "Our DFT code often warns that a k-mesh, which is shifted off Γ, lacks the crystal's symmetry. For 107 bulk crystals with that warning, the HSE06 gaps were within 0.1 eV of VASP's. Its effect on the slabs is untested.", "warnings": ["Nothing tests how far the two crystals would react in time, or whether this interface could be grown. Other faces, endings or oxygen contents can give very different values."], "caution": "Some of these results are doubtful; see the notes after them.", "substrate": {"formula": "LaYO3", "space_group": "Pnma", "lattice_lengths_A": [6.075, 8.487, 5.868], "face": "(110)", "cells_in_the_ending": 1, "outer_planes_before_relaxing": "La, O₂ at 0.4 Å, O at 0.9 Å, Y₂ at 1.5 Å (the cut goes through a plane of LaO₃, and leaves it partly filled, with O₂)", "on_the_relaxed_bare_face": "each element's outermost atom lies at a depth of 0.0 Å for La, 0.2 Å for O and 1.3 Å for Y", "hse06_gap_eV": 6.36, "r2scan_rvv10_gap_without_spin_orbit_coupling_eV": 4.99, "spin_orbit_coupling_included": true, "bare_ionisation_energy_eV": 5.28, "bare_electron_affinity_eV": -1.08}, "film": {"formula": "Ba3V2O8", "space_group": "R-3m", "lattice_lengths_A": [5.751, 5.751, 21.286], "face": "(0001)", "cells_in_the_ending": 1, "outer_planes_before_relaxing": "Ba, O₃ at 0.6 Å, V at 1.2 Å, BaO₂ at 2.7 Å", "on_the_relaxed_bare_face": "each element's outermost atom lies at a depth of 0.0 Å for Ba, 0.3 Å for O and 1.0 Å for V", "note": "The lattice lengths are the unstrained crystal's, and the bare levels the strained film's.", "hse06_gap_eV": 5.34, "r2scan_rvv10_gap_without_spin_orbit_coupling_eV": 4.16, "spin_orbit_coupling_included": true, "bare_ionisation_energy_eV": 5.55, "bare_electron_affinity_eV": 0.21}, "fit": "2 cells of Ba₃V₂O₈(0001) on 1 of LaYO₃(110), with [1-210] along [001], in 61.2 Å² and 158 atoms; the film is strained by +4.8% and +2.0% in the plane and −1.9% along its normal", "values": {"valence_offset_eV": -1.61, "conduction_offset_eV": -2.62, "work_of_separation_J_per_m2": 1.26, "shortest_distance_across_A": 2.49, "interface_dipole_eV": -1.34, "alignment": "staggered (type II), with the lower conduction edge in Ba₃V₂O₈ and the higher valence edge in LaYO₃"}, "standard_errors": {}, "definitions": {"valence_offset_eV": "The film's valence edge less the substrate's.", "conduction_offset_eV": "The film's conduction edge less the substrate's.", "work_of_separation_J_per_m2": "The energy to part the interface into two relaxed slabs, with the film still strained.", "shortest_distance_across_A": "The shortest distance between an atom of the substrate and one of the film.", "interface_dipole_eV": "How far joining raises the film's levels against the substrate's, from where a common vacuum level puts them."}, "search": ["the learned potential PET-MAD, with D3's dispersion, relaxed 32 placings, and has a work of separation of 1.39 J/m² for this one", "LaYO₃ ends, before relaxing and in one cell of its face, in La, O₂ at 0.4 Å, O at 0.9 Å, Y₂ at 1.5 Å (the cut goes through a plane of LaO₃, and leaves it partly filled, with O₂)", "Ba₃V₂O₈ ends, before relaxing and in one cell of its face, in Ba, O₃ at 0.6 Å, V at 1.2 Å, BaO₂ at 2.7 Å"], "other_endings": [], "bonding": "shortest distance across 2.49 Å (Ba–O, the film's atom first); contacts within 1.17 times their covalent radii and 0.7 Å of both atoms' shortest: Ba–O 4.9 per nm² at 2.49–2.54 Å, O–Y 3.3 per nm² at 2.51–2.99 Å, O–La 4.9 per nm² at 2.56–2.79 Å, V–Y 1.6 per nm² at 3.68 Å", "structure": {"cell_A": [[5.868, 0.0, 0.0], [0.0, 10.437, 0.0], [0.0, 0.0, 53.76]], "symbols": "La O O O Y Y O O La O O La O O Y Y O O La O O La O O Y Y O O La O O La O O Y Y O O La O O La O O Y Y O O La O O La O O Y Y O O La O O La O O Y Y O O La O O La O O Y Y O O O La Ba O O O V O Ba O V O O O Ba Ba O O O V O Ba O V O O O Ba Ba O O O V O Ba O V O O O Ba Ba O O O V O Ba O V O O O Ba Ba O O O V O Ba O V O O O Ba Ba O O O V O Ba O V O O O Ba", "substrate_atoms": 80, "positions_from_the_learned_potential_A": [[0.0, 0.41, 6.75], [0.98, 8.81, 7.07], [3.73, 0.08, 7.16], [5.11, 2.58, 7.43], [3.12, 2.03, 8.13], [0.06, 7.21, 8.16], [1.22, 0.8, 8.68], [2.2, 3.8, 9.02], [2.73, 9.2, 8.91], [4.95, 5.61, 9.33], [1.75, 7.03, 9.39], [0.0, 3.44, 9.48], [5.05, 8.65, 9.5], [4.03, 1.31, 9.91], [5.86, 0.15, 10.54], [2.99, 5.4, 10.38], [1.8, 9.46, 11.1], [0.74, 2.08, 11.45], [0.1, 7.22, 11.51], [4.04, 3.84, 11.67], [1.2, 5.17, 11.81], [3.01, 1.76, 12.0], [3.7, 6.89, 12.02], [4.74, 10.0, 12.33], [2.93, 8.84, 12.95], [0.0, 3.62, 12.95], [1.13, 7.68, 13.57], [2.17, 0.34, 13.89], [2.84, 5.52, 13.94], [4.74, 2.06, 14.12], [1.81, 3.41, 14.25], [5.77, 10.39, 14.43], [5.1, 5.13, 14.48], [4.06, 8.23, 14.8], [0.0, 7.07, 15.42], [2.93, 1.85, 15.42], [1.81, 5.91, 16.04], [0.76, 9.01, 16.36], [0.09, 3.75, 16.41], [4.06, 0.29, 16.59], [1.13, 1.64, 16.72], [3.03, 8.62, 16.9], [3.7, 3.37, 16.95], [4.74, 6.47, 17.27], [2.93, 5.3, 17.89], [0.0, 0.08, 17.89], [1.13, 4.14, 18.51], [2.17, 7.24, 18.83], [2.84, 1.99, 18.88], [4.74, 8.96, 19.06], [1.81, 10.31, 19.19], [5.77, 6.85, 19.37], [5.1, 1.6, 19.42], [4.06, 4.7, 19.74], [0.0, 3.54, 20.36], [2.93, 8.75, 20.36], [1.75, 2.3, 20.95], [0.77, 5.47, 21.31], [0.09, 0.18, 21.34], [4.16, 7.24, 21.51], [1.13, 8.53, 21.65], [3.06, 5.18, 21.86], [3.68, 10.3, 21.82], [4.67, 2.92, 22.12], [2.91, 1.77, 22.77], [0.06, 6.98, 22.98], [1.11, 0.58, 23.44], [2.18, 3.71, 23.82], [2.93, 8.94, 23.77], [4.68, 5.36, 23.87], [2.06, 6.74, 23.98], [5.7, 3.18, 24.22], [5.11, 8.55, 24.39], [4.18, 1.07, 24.55], [0.12, 10.35, 25.31], [3.0, 5.15, 25.22], [2.18, 9.66, 25.87], [0.85, 1.97, 26.05], [4.23, 3.56, 26.08], [3.0, 1.52, 26.53], [2.9, 1.35, 47.01], [4.25, 4.11, 46.62], [1.44, 4.23, 46.61], [2.93, 6.55, 46.41], [2.88, 4.89, 45.98], [5.82, 6.62, 44.6], [5.81, 3.26, 44.54], [2.87, 4.67, 44.29], [5.82, 6.64, 42.9], [1.46, 2.21, 42.35], [4.31, 2.21, 42.35], [5.82, 5.01, 42.37], [2.88, 4.92, 41.77], [5.82, 3.14, 40.22], [1.37, 5.84, 39.63], [4.38, 5.85, 39.63], [2.88, 3.04, 39.62], [5.81, 6.63, 39.07], [5.82, 3.2, 37.66], [2.88, 4.9, 37.51], [2.88, 1.38, 37.37], [5.82, 3.17, 35.96], [4.39, 3.95, 35.4], [1.38, 3.95, 35.4], [5.82, 1.54, 35.41], [5.82, 6.66, 34.81], [2.88, 4.88, 33.26], [1.37, 2.37, 32.68], [4.38, 2.37, 32.68], [5.82, 4.78, 32.66], [5.81, 3.15, 32.13], [2.24, 5.23, 30.29], [0.02, 6.77, 30.61], [5.68, 2.99, 30.46], [2.95, 4.87, 28.8], [2.05, 5.5, 27.44], [4.47, 5.61, 28.7], [3.04, 3.16, 28.65], [0.05, 3.43, 28.0], [5.83, 6.57, 47.01], [1.32, 9.33, 46.62], [4.37, 9.44, 46.61], [5.87, 1.33, 46.41], [5.81, 10.11, 45.98], [2.88, 1.4, 44.6], [2.88, 8.47, 44.54], [5.81, 9.88, 44.29], [2.88, 1.43, 42.9], [4.39, 7.43, 42.35], [1.38, 7.43, 42.35], [2.88, 10.23, 42.37], [5.82, 10.14, 41.77], [2.88, 8.36, 40.22], [4.31, 0.63, 39.63], [1.45, 0.63, 39.63], [5.82, 8.26, 39.62], [2.88, 1.41, 39.07], [2.88, 8.42, 37.66], [5.81, 10.12, 37.51], [5.81, 6.6, 37.37], [2.88, 8.38, 35.96], [1.46, 9.17, 35.4], [4.31, 9.17, 35.4], [2.88, 6.75, 35.41], [2.88, 1.44, 34.81], [5.82, 10.1, 33.26], [4.31, 7.58, 32.68], [1.45, 7.59, 32.68], [2.88, 10.0, 32.66], [2.88, 8.37, 32.13], [5.52, 10.19, 30.51], [3.11, 1.32, 30.62], [2.86, 8.38, 30.43], [0.14, 10.04, 28.88], [4.81, 0.22, 27.76], [1.66, 0.34, 28.61], [0.29, 8.39, 28.5], [2.96, 8.27, 27.85]], "relaxed_positions_A": [[0.0, 0.41, 6.75], [0.98, 8.81, 7.07], [3.73, 0.08, 7.16], [5.11, 2.58, 7.43], [3.12, 2.03, 8.13], [0.06, 7.21, 8.16], [1.22, 0.8, 8.68], [2.2, 3.8, 9.02], [2.73, 9.2, 8.91], [4.95, 5.61, 9.33], [1.75, 7.03, 9.39], [0.0, 3.44, 9.48], [5.05, 8.65, 9.5], [4.03, 1.31, 9.91], [5.86, 0.15, 10.54], [2.99, 5.4, 10.38], [1.8, 9.46, 11.1], [0.74, 2.08, 11.45], [0.1, 7.22, 11.51], [4.04, 3.84, 11.67], [1.2, 5.17, 11.81], [3.01, 1.76, 12.0], [3.7, 6.89, 12.02], [4.74, 10.0, 12.33], [2.93, 8.84, 12.95], [0.0, 3.62, 12.95], [1.13, 7.68, 13.57], [2.17, 0.34, 13.89], [2.84, 5.52, 13.94], [4.74, 2.06, 14.12], [1.81, 3.41, 14.25], [5.77, 10.39, 14.43], [5.1, 5.13, 14.48], [4.06, 8.23, 14.8], [0.0, 7.07, 15.42], [2.93, 1.85, 15.42], [1.81, 5.91, 16.04], [0.76, 9.01, 16.36], [0.09, 3.75, 16.41], [4.06, 0.29, 16.59], [1.13, 1.64, 16.72], [3.03, 8.62, 16.9], [3.7, 3.37, 16.95], [4.74, 6.47, 17.27], [2.93, 5.3, 17.89], [0.0, 0.08, 17.89], [1.13, 4.14, 18.51], [2.17, 7.24, 18.83], [2.84, 1.99, 18.88], [4.74, 8.96, 19.06], [1.81, 10.31, 19.19], [5.77, 6.85, 19.37], [5.1, 1.6, 19.42], [4.06, 4.7, 19.74], [0.0, 3.54, 20.36], [2.93, 8.75, 20.36], [1.74, 2.31, 20.98], [0.76, 5.46, 21.35], [0.09, 0.18, 21.32], [4.14, 7.26, 21.56], [1.14, 8.52, 21.67], [3.06, 5.17, 21.85], [3.67, 10.3, 21.82], [4.66, 2.91, 22.13], [2.9, 1.76, 22.77], [0.06, 6.97, 22.99], [1.12, 0.57, 23.44], [2.18, 3.68, 23.87], [2.94, 8.92, 23.74], [4.67, 5.35, 23.89], [2.05, 6.74, 24.02], [5.7, 3.18, 24.21], [5.11, 8.54, 24.42], [4.19, 1.07, 24.56], [0.14, 10.34, 25.28], [3.0, 5.15, 25.23], [2.18, 9.67, 25.88], [0.84, 1.94, 26.07], [4.23, 3.58, 26.1], [3.0, 1.54, 26.51], [2.91, 1.34, 47.01], [4.26, 4.11, 46.63], [1.44, 4.22, 46.62], [2.94, 6.54, 46.42], [2.89, 4.89, 45.99], [5.83, 6.61, 44.61], [5.82, 3.25, 44.54], [2.88, 4.66, 44.29], [5.83, 6.64, 42.9], [1.46, 2.2, 42.36], [4.32, 2.2, 42.36], [5.82, 5.01, 42.37], [2.89, 4.91, 41.77], [5.82, 3.13, 40.23], [1.38, 5.84, 39.64], [4.39, 5.85, 39.64], [2.89, 3.04, 39.62], [5.82, 6.62, 39.07], [5.83, 3.2, 37.67], [2.89, 4.89, 37.52], [2.89, 1.37, 37.37], [5.83, 3.16, 35.97], [4.4, 3.94, 35.4], [1.38, 3.94, 35.4], [5.82, 1.53, 35.42], [5.82, 6.65, 34.81], [2.89, 4.87, 33.27], [1.38, 2.36, 32.68], [4.39, 2.37, 32.68], [5.83, 4.78, 32.67], [5.82, 3.14, 32.13], [2.27, 5.24, 30.39], [0.05, 6.77, 30.58], [5.69, 2.98, 30.47], [2.95, 4.88, 28.86], [2.03, 5.51, 27.52], [4.48, 5.6, 28.74], [3.05, 3.16, 28.69], [0.05, 3.43, 27.98], [5.84, 6.56, 47.01], [1.33, 9.32, 46.63], [4.38, 9.44, 46.62], [5.88, 1.33, 46.42], [5.82, 10.1, 45.99], [2.89, 1.39, 44.61], [2.89, 8.47, 44.54], [5.82, 9.88, 44.29], [2.89, 1.42, 42.9], [4.4, 7.42, 42.36], [1.38, 7.42, 42.36], [2.89, 10.23, 42.37], [5.82, 10.13, 41.77], [2.89, 8.35, 40.23], [4.32, 0.62, 39.64], [1.46, 0.63, 39.64], [5.83, 8.25, 39.62], [2.89, 1.41, 39.07], [2.89, 8.41, 37.67], [5.82, 10.11, 37.52], [5.82, 6.59, 37.37], [2.89, 8.38, 35.97], [1.46, 9.16, 35.4], [4.32, 9.16, 35.4], [2.89, 6.75, 35.42], [2.89, 1.43, 34.81], [5.82, 10.09, 33.27], [4.32, 7.58, 32.68], [1.46, 7.59, 32.68], [2.89, 9.99, 32.67], [2.89, 8.37, 32.12], [5.56, 10.15, 30.61], [3.15, 1.29, 30.58], [2.86, 8.38, 30.44], [0.11, 10.05, 28.95], [4.72, 0.28, 27.95], [1.61, 0.37, 28.63], [0.25, 8.42, 28.51], [2.94, 8.28, 27.81]], "largest_force_eV_per_A": 0.061}, "notes_on_the_results": {"warnings": ["LaYO₃'s bare levels, and so the dipole, are those of its partly filled plane, and may be far from a real surface's. So may the line-up, where the crystals hardly bond."]}, "run_times": ["structure search with the learned potential PET-MAD and D3 (158 atoms): 405 s on 16 vCPUs (AMD EPYC).", "r²SCAN+rVV10 potentials and edges of a bulk crystal in our DFT code, 2 runs (13 to 20 atoms): 6 to 8 s each on 16 vCPUs (AMD EPYC).", "HSE06 band edges of a bulk crystal in our DFT code (20 atoms): 29 s on 60 vCPUs (AMD EPYC).", "HSE06 band edges of a bulk crystal in our DFT code (13 atoms): 21 s on 16 vCPUs (AMD EPYC).", "r²SCAN+rVV10 relaxation of a slab in our DFT code, 3 runs (78 to 158 atoms): 60 to 498 s each on 16 vCPUs (AMD EPYC).", "r²SCAN+rVV10 single point of a slab in our DFT code, 3 runs (78 to 158 atoms): 33 to 302 s each on 16 vCPUs (AMD EPYC, Intel Xeon)."]}